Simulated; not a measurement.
{"formula": "Sc5Sn3Si", "space_group": "P6_3/mcm", "property": "Bader charges", "method": {"name": "r²SCAN, with Bader's analysis of the density", "program": "our DFT code", "known_error": "In our tests on over 100 crystals, our DFT code's and VASP's mean charges of an element differed by 0.01 e in the median, and by about 0.3 e at most, in perchlorates, where our DFT code's match a calculation with all the electrons."}, "notes": ["Sites are numbered by element in the order of the structure's list, and are given only where an element's atoms differ by 0.05 e or more.", "A Bader charge is not an oxidation state: in a salt it's usually smaller, and in an alloy it also counts how the atoms share the space.", "Our own script averages the atoms' charges, and gives any maximum of the density on a bond between two like atoms of a non-metal or metalloid to those atoms.", "Electrons between the atoms, as in an electride, count as an atom's unless the density has a maximum there.", "The values leave out spin–orbit coupling."], "caution": "The crystal's structure or ground state is in some doubt; see the notes after the results.", "structure": {"cell": {"a": 8.688, "c": 6.027}, "sites": [["Sc", "4d", "1/3", "2/3", 0], ["Sc", "6g", 0.2516, 0, 0.25], ["Sn", "6g", 0.6063, 0, 0.25], ["Si", "2b", 0, 0, 0]], "relaxed_in": "r²SCAN", "starting_structure": "a guess, made by putting other elements into another crystal's structure, and relaxing or resizing it with learned potentials"}, "values": {"mean_charges_e": {"Sc": 1.42, "Sn": -1.83, "Si": -1.58}, "charges_of_unlike_sites_e": {"Sc1": 1.33, "Sc2": 1.47}, "mean_basin_volumes_Å3": {"Sc": 12.7, "Sn": 36.3, "Si": 24.8}}, "ground_state": {"method": "r²SCAN", "program": "our DFT code", "energy_above_hull_meV_per_atom": 0, "magnetic_order": "antiferromagnetic"}, "notes_on_the_results": {"notes": ["The remaining notes are on the crystal's structure and ground state.", "DFT often gives a metal weak moments that the real one lacks, so this one's may not be real."]}, "run_times": {"this_property": ["Our DFT code, r²SCAN single point with Bader charges (36 atoms, 144 k-points, spin-polarised): 2.4 min on 16 vCPUs (AMD EPYC)."]}}